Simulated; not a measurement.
{"subject": "Diffusion of N as an interstitial along the (101)[010] symmetric tilt boundary of CuAl2 (θ phase)", "series": ["Interstitials diffusing along the (101)[010] symmetric tilt boundary of CuAl2 (θ phase), in which the moving element changes", "Diffusion of N as an interstitial along grain boundaries of CuAl2 (θ phase), in which the boundary changes"], "method": "Plane-wave PAW r²SCAN, at a cutoff of 510 eV, with no spin–orbit coupling, zero-point energy, tunnelling or entropy. The periodic cell has 168 sites and one defect, 9.8 Å from its images. Its size is fixed, as are the atoms at its second boundary, 13.3 Å away. The perfect crystal's cell has 96 sites, and meshes that are about as dense. A learned potential proposed the defect's forms and the hops between them, some of several atoms at once, within about 4.5 Å of the boundary. An optimiser of ours then relaxed on r²SCAN's forces the forms that might be lowest, and the forms and saddles of the lowest routes, aiming at 0.03 eV/Å, on 4 k-points and with a Gaussian smearing of 0.25 eV. Those runs had no spin. Hops in which atoms pass from site to site in a ring round the cell, or that take an antisite about half its width from the rest of the defect, were left out. Each relaxed hop was traced from end to end, in steps that move no atom by more than about 1 Å, so a short one may have no points but its ends and its top. No frequencies were calculated. Each energy is a single point on 23 k-points, with a search for lower electronic states, extrapolated from a smearing of 0.15 eV. There the program solves a few k-points and interpolates to the rest, and the search's trials take a coarser mesh. The other methods are such single points on r²SCAN's deciding structures, on 23 k-points, scaled to their own volume of CuAl2: PBEsol (480 eV, lengths × 1.0011) and RPBE (480 eV, lengths × 1.0199). Lengths, charges and moments are r²SCAN's. A route is a chain of hops that carries N on without end, at least partly along the named direction, and its migration barrier is its highest point over that defect's lowest form. Each migration barrier counts from the lowest state in its own cell, so where the boundary binds the mover it can have a higher one than the crystal and still carry more.", "known_errors": "In random cases without a gap, a second search, twice as hard and on another potential, changed the easiest direction's value by 0.03 eV on average (2% of the mean value), and by over 0.1 eV in 4 of 32, and the other direction's by 0.02 eV on average (1% of the mean value), and by over 0.1 eV in 3 of 32. In tests, mostly of metals' grain boundaries, a new search in a cell of about twice the area changed the easiest direction's value by 0.15 eV on average (8% of the mean value), and by over 0.1 eV in 7 of 12, and the other direction's by 0.13 eV on average (6% of the mean value), and by over 0.1 eV in 3 of 11. One ordered boundary or interface at 0 K isn't a real one, which is more disordered and has many routes.", "lab_check": "Too few measurements could be compared to pass or fail our migration barriers in conducting compounds. The mean error of r²SCAN was 1.56 eV for 3 loosely measured activation energies of guests in films of TiN (205% of their size, with all of ours too high). Such measurements disagree widely, and a film may have open gaps between its grains.", "clean_boundary": {"method": "r²SCAN", "crystal": "θ phase", "disorientation_deg": 77.37, "energy_J_m2": 0.232, "excess_volume_A": 0.16, "work_of_separation_J_m2": 2.21, "roomiest_hole_radius_A": 1.97, "roomiest_hole_radius_in_the_bulk_A": 1.85, "repeat_in_coincidence_cells": 1, "found_by": "A search of 2,770 trials on interatomic potentials, ranked by the learned PET-MAD, varied the grains' slide, the boundary's number of atoms and its repeat, at the crystal's composition. r²SCAN relaxed the lowest candidates, and this is the lowest of those that ended soundly, or the simplest that ties with it. Another form lies within 3% of its energy."}, "in_the_perfect_crystal": [{"defect": "N as an interstitial", "searched": {"PET-MAD": {"starts": 27, "forms": 2, "paths": 62}, "r²SCAN": {"forms": 1, "paths": 1, "further_tops_looked_at": 2}}, "forms": [{"form": "A", "N": {"neighbours_A": {"Al": [1.89, 1.89, 1.89, 1.89]}, "next_atom_beyond_those_A": 3.09, "Voronoi_volume_A3": 10.2}, "over_the_lowest_form_eV": {"r²SCAN": 0.0}}], "main_hops": [{"hop": 1, "between_forms": ["A", "A"], "atoms_that_move_A": [["N", 2.4]], "N_at_the_top": {"neighbours_A": {"Al": [1.88, 1.88, 1.92]}, "next_atom_beyond_those_A": 2.34, "Voronoi_volume_A3": 9.9, "Bader_charge_e": -2.47}, "top_over_its_two_ends_eV": {"r²SCAN": [1.77, 1.77]}, "top_over_the_lowest_form_eV": {"r²SCAN": 1.77}}], "lowest_route_in_any_direction": {"hops_in_a_repeat": 2, "repeat_A": 4.8, "highest_hop": 1, "migration_barrier_eV": {"r²SCAN": 1.77, "PBEsol": 1.55, "RPBE": 1.49}}}], "at_the_boundary": [{"defect": "N as an interstitial", "searched": {"PET-MAD": {"starts": 106, "forms": 18, "paths": 378}, "r²SCAN": {"forms": 4, "paths": 3}}, "forms": [{"form": "A", "N": {"height_A": 0.01, "neighbours_A": {"Al": [1.88, 1.96, 1.97, 2.02, 2.06]}, "next_atom_beyond_those_A": 3.0, "Voronoi_volume_A3": 9.9}, "over_the_lowest_form_eV": {"r²SCAN": 0.0}}, {"form": "B", "N": {"height_A": 0.01, "neighbours_A": {"Al": [1.84, 1.88, 1.89, 1.93]}, "next_atom_beyond_those_A": 3.03, "Voronoi_volume_A3": 10.4}, "over_the_lowest_form_eV": {"r²SCAN": 0.04}}, {"form": "C", "N": {"height_A": 1.97, "neighbours_A": {"Al": [1.87, 1.88, 1.9, 1.93]}, "next_atom_beyond_those_A": 3.03, "Voronoi_volume_A3": 10.3}, "over_the_lowest_form_eV": {"r²SCAN": 0.8}}, {"form": "D", "N": {"height_A": 0.0, "neighbours_A": {"Al": [1.91, 1.92, 1.94, 2.0], "Cu": [2.12]}, "next_atom_beyond_those_A": 2.97, "Voronoi_volume_A3": 9.3}, "over_the_lowest_form_eV": {"r²SCAN": 1.62}}], "main_hops": [{"hop": 1, "between_forms": ["B", "C"], "atoms_that_move_A": [["N", 2.31]], "N_at_the_top": {"height_A": 0.64, "neighbours_A": {"Al": [1.83, 1.87, 1.89]}, "next_atom_beyond_those_A": 2.33, "Voronoi_volume_A3": 11.3}, "top_over_its_two_ends_eV": {"r²SCAN": [1.66, 0.9]}, "top_over_the_lowest_form_eV": {"r²SCAN": 1.71}}, {"hop": 2, "between_forms": ["D", "B"], "atoms_that_move_A": [["N", 1.49]], "N_at_the_top": {"height_A": 0.01, "neighbours_A": {"Al": [1.87, 1.87, 1.95, 2.27], "Cu": [2.28]}, "next_atom_beyond_those_A": 2.85, "Voronoi_volume_A3": 10.0}, "top_over_its_two_ends_eV": {"r²SCAN": [0.11, 1.68]}, "top_over_the_lowest_form_eV": {"r²SCAN": 1.72}}, {"hop": 3, "between_forms": ["C", "D"], "atoms_that_move_A": [["N", 3.15]], "N_at_the_top": {"height_A": 0.94, "neighbours_A": {"Al": [1.83, 1.84], "Cu": [2.09, 2.18]}, "next_atom_beyond_those_A": 2.69, "Voronoi_volume_A3": 10.7}, "top_over_its_two_ends_eV": {"r²SCAN": [1.84, 1.03]}, "top_over_the_lowest_form_eV": {"r²SCAN": 2.65}}], "lowest_route_along_[010]": {"hops_in_a_repeat": 3, "repeat_A": {"[010]": 3.0, "[-101]": 3.84}, "highest_hop": 3, "migration_barrier_eV": {"r²SCAN": 2.65, "PBEsol": 2.44, "RPBE": 2.34}}, "lowest_route_along_[-101]": {"hops_in_a_repeat": 3, "repeat_A": {"[010]": 3.0, "[-101]": 3.84}, "highest_hop": 3, "migration_barrier_eV": {"r²SCAN": 2.65, "PBEsol": 2.44, "RPBE": 2.34}}}], "result": {"in the perfect crystal": {"migration_barrier_eV": {"r²SCAN": 1.77, "PBEsol": 1.55, "RPBE": 1.49}}, "along [010]": {"migration_barrier_eV": {"r²SCAN": 2.65, "PBEsol": 2.44, "RPBE": 2.34}}, "along [-101]": {"migration_barrier_eV": {"r²SCAN": 2.65, "PBEsol": 2.44, "RPBE": 2.34}}, "segregation_energy_eV_negative_if_bound": {"r²SCAN": -0.51, "PBEsol": -0.52, "RPBE": -0.46}, "easiest_top_over_the_lowest_state_in_the_perfect_crystal_eV": {"r²SCAN": 2.14, "PBEsol": 1.92, "RPBE": 1.88}, "easiest_direction_less_the_perfect_crystal_eV": {"r²SCAN": 0.87, "PBEsol": 0.88, "RPBE": 0.84}, "agreement": "The methods agree on the sign. In r²SCAN, PBEsol and RPBE the migration barrier is higher along the boundary. They span 0.04 eV, or 5% of the largest.", "with_the_segregation_energy_counted": {"about": "That difference plus the segregation energy is the change in the activation energy of the flux that this defect carries, while it's dilute and in equilibrium with the perfect crystal. A strongly bound one soon fills its sites, and then gains less. Another defect may carry more.", "easiest_direction_less_the_perfect_crystal_eV": {"r²SCAN": 0.36, "PBEsol": 0.36, "RPBE": 0.39}, "agreement": "The methods agree on the sign. In r²SCAN, PBEsol and RPBE that flux has a higher activation energy along the boundary. They span 0.03 eV, or 8% of the largest."}, "log10_rates": {"about": "The common logarithm of (kT/h) exp(−E/kT), per second, with that migration barrier as E. The prefactor is assumed, and entropies and correlation are left out, so it may be off by a few powers of ten. It's for a defect that is already there.", "at_100_C": {"easiest direction": {"r²SCAN": -22.9, "PBEsol": -20.1, "RPBE": -18.7, "spread": 4.2}, "perfect crystal": {"r²SCAN": -11.0, "PBEsol": -8.0, "RPBE": -7.2, "spread": 3.8}}, "at_400_C": {"easiest direction": {"r²SCAN": -6.7, "PBEsol": -5.1, "RPBE": -4.4, "spread": 2.3}, "perfect crystal": {"r²SCAN": -0.1, "PBEsol": 1.5, "RPBE": 2.0, "spread": 2.1}}}}, "structures": {"of": "N as an interstitial, at the boundary, relaxed in r²SCAN", "cell_A": [[9.0021, -3.8423, 0.0], [6.0014, 7.6847, 0.0], [0.0, 0.0, 26.5595]], "boundary_at_z_A": 13.28, "symbols": "Al Al Cu Al Cu Cu Al Al Al Cu Al Cu Cu Al Al Al Cu Al Cu Cu Al Al Al Cu Al Cu Cu Al Al Al Cu Al Al Cu Al Al Cu Al Al Cu Al Al Cu Al Al Al Cu Al Cu Al Al Cu Al Al Cu Al Al Cu Al Al Cu Al Al Al Al Cu Al Al Cu Al Al Cu Al Al Cu Al Al Cu Al Al Al Cu Al Cu Al Al Cu Al Al Cu Al Al Cu Al Al Cu Al Al Al Al Cu Al Al Cu Al Al Cu Al Al Cu Al Al Cu Al Al Al Cu Al Cu Al Al Cu Al Al Cu Al Al Cu Al Al Cu Al Al Al Al Cu Al Al Cu Al Al Cu Al Al Cu Al Al Cu Al Al Al Cu Al Cu Al Al Cu Al Al Cu Al Al Cu Al Al Cu Al Al N", "lowest_form_A": [[1.08, 3.94, 0.0], [-2.0, 4.81, 0.0], [0.04, 6.2, 0.0], [-0.94, 2.45, 1.57], [-0.03, 0.06, 1.96], [-0.03, 0.06, 24.6], [-0.94, 2.45, 24.99], [7.08, 3.94, 0.0], [4.01, 4.81, 0.0], [6.04, 6.2, 0.0], [5.07, 2.45, 1.57], [5.97, 0.06, 1.96], [5.97, 0.06, 24.6], [5.07, 2.45, 24.99], [4.08, 7.78, 0.0], [1.0, 8.65, 0.0], [3.04, 10.04, 0.0], [2.07, 6.29, 1.57], [2.97, 3.9, 1.96], [2.97, 3.9, 24.6], [2.07, 6.29, 24.99], [10.08, 7.78, 0.0], [7.01, 8.65, 0.0], [9.04, 10.04, 0.0], [8.07, 6.29, 1.57], [8.97, 3.9, 1.96], [8.97, 3.9, 24.6], [8.07, 6.29, 24.99], [-0.9, 5.43, 2.37], [0.96, 3.92, 3.51], [-0.0, 1.59, 3.81], [-2.05, 3.08, 4.18], [-0.95, 5.43, 5.37], [0.0, 3.08, 5.7], [2.05, 4.58, 6.04], [-2.04, 3.09, 7.24], [0.01, 4.58, 7.58], [0.97, 2.24, 7.92], [2.06, 4.57, 9.11], [0.0, 6.06, 9.49], [-0.94, 3.71, 9.77], [0.97, 2.18, 10.92], [0.02, 7.64, 11.32], [1.09, 5.4, 11.67], [-1.3, 3.58, 13.29], [1.58, 3.28, 13.28], [-0.03, 1.43, 13.28], [1.08, 5.39, 14.9], [0.01, 7.64, 15.25], [0.97, 2.19, 15.64], [-0.94, 3.7, 16.79], [0.0, 6.06, 17.08], [2.05, 4.57, 17.46], [0.97, 2.24, 18.65], [0.01, 4.58, 18.98], [-2.04, 3.09, 19.32], [2.05, 4.58, 20.52], [0.0, 3.08, 20.86], [-0.96, 5.42, 21.19], [-2.04, 3.08, 22.38], [-0.0, 1.59, 22.75], [0.96, 3.92, 23.06], [-0.9, 5.43, 24.2], [5.1, 5.43, 2.37], [6.96, 3.92, 3.5], [6.0, 1.59, 3.82], [3.96, 3.08, 4.18], [5.05, 5.43, 5.37], [6.0, 3.08, 5.7], [8.05, 4.58, 6.04], [3.96, 3.09, 7.24], [6.01, 4.58, 7.58], [6.97, 2.24, 7.92], [8.05, 4.58, 9.1], [6.01, 6.08, 9.45], [5.03, 3.76, 9.79], [6.88, 2.27, 10.93], [6.07, 7.6, 11.31], [6.95, 5.2, 11.69], [4.92, 3.73, 13.29], [8.14, 2.66, 13.28], [5.93, 1.51, 13.29], [6.95, 5.19, 14.88], [6.06, 7.6, 15.26], [6.88, 2.27, 15.64], [5.02, 3.76, 16.77], [6.0, 6.08, 17.12], [8.05, 4.59, 17.47], [6.97, 2.24, 18.65], [6.01, 4.58, 18.99], [3.97, 3.08, 19.32], [8.05, 4.58, 20.52], [6.0, 3.08, 20.86], [5.05, 5.43, 21.2], [3.96, 3.08, 22.39], [6.0, 1.59, 22.74], [6.96, 3.92, 23.06], [5.1, 5.43, 24.19], [2.1, 9.27, 2.37], [3.96, 7.76, 3.51], [3.0, 5.43, 3.82], [0.95, 6.93, 4.18], [2.05, 9.27, 5.36], [3.0, 6.92, 5.7], [5.05, 8.42, 6.04], [0.95, 6.92, 7.25], [3.0, 8.42, 7.57], [3.96, 6.08, 7.91], [5.05, 8.43, 9.11], [3.01, 9.92, 9.46], [2.05, 7.59, 9.78], [3.93, 6.09, 10.92], [3.04, 11.46, 11.33], [3.94, 9.05, 11.7], [1.99, 7.65, 13.3], [5.13, 6.67, 13.28], [3.1, 5.39, 13.28], [3.94, 9.04, 14.87], [3.04, 11.46, 15.24], [3.93, 6.1, 15.64], [2.04, 7.6, 16.79], [3.01, 9.92, 17.11], [5.05, 8.43, 17.46], [3.97, 6.08, 18.66], [3.0, 8.42, 18.99], [0.95, 6.92, 19.32], [5.04, 8.43, 20.52], [3.0, 6.92, 20.86], [2.04, 9.27, 21.2], [0.96, 6.93, 22.38], [3.0, 5.43, 22.75], [3.96, 7.76, 23.06], [2.1, 9.27, 24.2], [8.1, 9.27, 2.37], [9.97, 7.76, 3.51], [9.0, 5.43, 3.81], [6.95, 6.93, 4.18], [8.05, 9.27, 5.37], [9.01, 6.92, 5.7], [11.06, 8.42, 6.05], [6.96, 6.93, 7.23], [9.02, 8.43, 7.58], [9.97, 6.08, 7.91], [11.06, 8.42, 9.11], [9.03, 9.92, 9.47], [8.06, 7.58, 9.75], [9.91, 6.07, 10.9], [9.01, 11.46, 11.36], [9.92, 9.09, 11.72], [7.95, 7.56, 13.3], [10.88, 6.8, 13.28], [8.95, 5.28, 13.29], [9.91, 9.08, 14.85], [9.0, 11.46, 15.2], [9.91, 6.08, 15.67], [8.05, 7.58, 16.8], [9.03, 9.92, 17.09], [11.06, 8.42, 17.46], [9.97, 6.08, 18.66], [9.01, 8.43, 18.99], [6.96, 6.93, 19.33], [11.06, 8.43, 20.51], [9.01, 6.93, 20.86], [8.05, 9.27, 21.2], [6.96, 6.93, 22.38], [9.0, 5.43, 22.75], [9.97, 7.77, 23.05], [8.1, 9.27, 24.2], [0.16, 4.77, 13.29]], "top_of_the_easiest_route_A": [[1.08, 3.94, 0.0], [-2.0, 4.81, 0.0], [0.04, 6.2, 0.0], [-0.94, 2.45, 1.57], [-0.03, 0.06, 1.96], [-0.03, 0.06, 24.6], [-0.94, 2.45, 24.99], [7.08, 3.94, 0.0], [4.01, 4.81, 0.0], [6.04, 6.2, 0.0], [5.07, 2.45, 1.57], [5.97, 0.06, 1.96], [5.97, 0.06, 24.6], [5.07, 2.45, 24.99], [4.08, 7.78, 0.0], [1.0, 8.65, 0.0], [3.04, 10.04, 0.0], [2.07, 6.29, 1.57], [2.97, 3.9, 1.96], [2.97, 3.9, 24.6], [2.07, 6.29, 24.99], [10.08, 7.78, 0.0], [7.01, 8.65, 0.0], [9.04, 10.04, 0.0], [8.07, 6.29, 1.57], [8.97, 3.9, 1.96], [8.97, 3.9, 24.6], [8.07, 6.29, 24.99], [-0.9, 5.43, 2.37], [0.97, 3.92, 3.5], [0.01, 1.58, 3.81], [-2.04, 3.08, 4.17], [-0.95, 5.43, 5.36], [0.01, 3.08, 5.69], [2.06, 4.57, 6.03], [-2.04, 3.08, 7.21], [0.02, 4.59, 7.55], [0.99, 2.24, 7.9], [2.06, 4.56, 9.09], [0.02, 6.06, 9.47], [-0.95, 3.74, 9.72], [0.91, 2.22, 10.92], [0.05, 7.62, 11.32], [1.07, 5.32, 11.68], [-1.01, 3.88, 13.73], [2.09, 2.82, 13.29], [0.01, 1.46, 13.3], [1.03, 5.28, 14.86], [0.05, 7.64, 15.25], [0.9, 2.27, 15.64], [-0.98, 3.76, 16.81], [0.01, 6.09, 17.1], [2.04, 4.6, 17.46], [0.96, 2.26, 18.66], [0.0, 4.6, 18.99], [-2.05, 3.09, 19.36], [2.04, 4.59, 20.53], [0.0, 3.09, 20.86], [-0.96, 5.44, 21.2], [-2.04, 3.09, 22.39], [-0.01, 1.59, 22.75], [0.96, 3.93, 23.06], [-0.9, 5.43, 24.2], [5.1, 5.43, 2.36], [6.97, 3.92, 3.5], [6.0, 1.59, 3.81], [3.96, 3.08, 4.17], [5.05, 5.43, 5.36], [6.01, 3.08, 5.69], [8.06, 4.58, 6.04], [3.97, 3.08, 7.23], [6.02, 4.58, 7.56], [6.98, 2.24, 7.9], [8.07, 4.57, 9.1], [6.04, 6.06, 9.45], [5.05, 3.74, 9.75], [6.92, 2.27, 10.91], [6.1, 7.57, 11.32], [6.97, 5.19, 11.71], [4.96, 3.74, 13.38], [8.04, 2.85, 13.29], [5.96, 1.5, 13.32], [6.97, 5.24, 14.87], [6.03, 7.64, 15.26], [6.9, 2.26, 15.66], [5.04, 3.76, 16.8], [6.01, 6.1, 17.11], [8.05, 4.6, 17.47], [6.97, 2.25, 18.66], [6.0, 4.59, 18.99], [3.96, 3.1, 19.34], [8.04, 4.59, 20.53], [6.0, 3.09, 20.87], [5.04, 5.43, 21.2], [3.96, 3.09, 22.39], [6.0, 1.59, 22.75], [6.96, 3.92, 23.06], [5.1, 5.43, 24.2], [2.1, 9.27, 2.37], [3.97, 7.77, 3.5], [3.0, 5.43, 3.81], [0.96, 6.93, 4.17], [2.05, 9.26, 5.36], [3.01, 6.92, 5.7], [5.06, 8.41, 6.03], [0.97, 6.92, 7.23], [3.02, 8.41, 7.57], [3.98, 6.07, 7.91], [5.09, 8.43, 9.1], [3.02, 9.92, 9.44], [2.06, 7.57, 9.77], [3.94, 6.06, 10.91], [3.06, 11.5, 11.32], [3.91, 8.9, 11.6], [1.97, 7.57, 13.3], [5.05, 6.68, 13.28], [3.02, 5.3, 13.29], [3.87, 8.96, 14.99], [3.0, 11.46, 15.29], [3.92, 6.09, 15.66], [2.04, 7.6, 16.82], [2.99, 9.94, 17.16], [5.05, 8.43, 17.51], [3.96, 6.09, 18.67], [3.0, 8.43, 19.01], [0.95, 6.93, 19.34], [5.04, 8.43, 20.53], [3.0, 6.93, 20.88], [2.04, 9.28, 21.21], [0.95, 6.93, 22.39], [3.0, 5.43, 22.75], [3.96, 7.76, 23.07], [2.09, 9.28, 24.2], [8.11, 9.27, 2.37], [9.97, 7.76, 3.51], [9.0, 5.43, 3.81], [6.96, 6.92, 4.17], [8.06, 9.27, 5.37], [9.01, 6.92, 5.7], [11.05, 8.42, 6.03], [6.97, 6.92, 7.24], [9.02, 8.42, 7.58], [9.97, 6.07, 7.91], [11.08, 8.42, 9.09], [9.04, 9.9, 9.47], [8.1, 7.56, 9.79], [9.98, 6.07, 10.96], [9.05, 11.44, 11.32], [9.99, 9.05, 11.72], [7.94, 7.56, 13.3], [11.15, 6.62, 13.3], [9.01, 5.32, 13.3], [9.94, 9.05, 14.88], [9.05, 11.47, 15.26], [9.91, 6.1, 15.66], [8.04, 7.61, 16.79], [9.0, 9.94, 17.11], [11.04, 8.44, 17.49], [9.96, 6.09, 18.67], [9.0, 8.44, 18.99], [6.96, 6.94, 19.33], [11.04, 8.43, 20.53], [9.0, 6.93, 20.87], [8.04, 9.28, 21.2], [6.96, 6.93, 22.39], [9.0, 5.44, 22.75], [9.96, 7.77, 23.06], [8.1, 9.27, 24.2], [-1.34, 2.74, 12.34]]}, "run_times": ["search for forms and paths on the learned potential PET-MAD (169 atoms): 7,214 s on 16 vCPUs (AMD EPYC).", "force constants on the learned potential PET-MAD, from which DFT's optimiser starts, 7 runs (169 atoms): 44 to 70 s each on 8 vCPUs (AMD EPYC, Intel Xeon).", "r²SCAN relaxations of forms, paths and saddles in the DFT code, 7 runs (97 to 169 atoms): 182 to 1,161 s each on 8 vCPUs (AMD EPYC, Intel Xeon).", "search for forms and paths on the learned potential PET-MAD, 8 runs (97 to 169 atoms): 3 to 689 s each on 8 vCPUs (AMD EPYC, Intel Xeon).", "r²SCAN relaxations of forms, paths and saddles in the DFT code, 4 runs (169 atoms): 18 to 37 s each on one H100.", "r²SCAN single point, with a search for lower electronic states, in the DFT code, 7 runs (169 atoms): 35 to 39 s each on one H100.", "PBEsol stresses of the perfect crystal, for its lattice, in the DFT code (6 atoms): 51 s on 16 vCPUs (AMD EPYC).", "PBEsol single point, with a search for lower electronic states, in the DFT code, 3 runs (169 atoms): 21 to 23 s each on one H100.", "RPBE stresses of the perfect crystal, for its lattice, in the DFT code (6 atoms): 49 s on 16 vCPUs (AMD EPYC).", "RPBE single point, with a search for lower electronic states, in the DFT code, 3 runs (169 atoms): 22 to 23 s each on one H100.", "r²SCAN single point, with a search for lower electronic states, in the DFT code (168 atoms): 614 s on 16 vCPUs (AMD EPYC).", "PBEsol single point, with a search for lower electronic states, in the DFT code (168 atoms): 419 s on 16 vCPUs (AMD EPYC).", "RPBE single point, with a search for lower electronic states, in the DFT code (168 atoms): 442 s on 16 vCPUs (AMD EPYC).", "r²SCAN single point, with a search for lower electronic states, in the DFT code, 3 runs (96 to 97 atoms): 465 to 749 s each on 8 vCPUs (AMD EPYC, AMD EPYC 9755, Intel Xeon).", "PBEsol single point, with a search for lower electronic states, in the DFT code, 3 runs (96 to 97 atoms): 169 to 261 s each on 8 vCPUs (AMD EPYC).", "RPBE single point, with a search for lower electronic states, in the DFT code, 3 runs (96 to 97 atoms): 230 to 461 s each on 8 vCPUs (AMD EPYC, Intel Xeon)."]}